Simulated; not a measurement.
{"formula": "Ca4Cu5Si3", "space_group": "Cm", "property": "Bader charges", "method": {"name": "r²SCAN, with Bader's analysis of the density", "program": "our DFT code", "known_error": "In our tests on over 100 crystals, our DFT code's and VASP's mean charges of an element differed by 0.01 e in the median, and by about 0.3 e at most, in perchlorates, where our DFT code's match a calculation with all the electrons."}, "notes": ["Sites are numbered by element in the order of the structure's list, and are given only where an element's atoms differ by 0.05 e or more.", "A Bader charge is not an oxidation state: in a salt it's usually smaller, and in an alloy it also counts how the atoms share the space.", "Our own script averages the atoms' charges, and gives any maximum of the density on a bond between two like atoms of a non-metal or metalloid to those atoms.", "Electrons between the atoms, as in an electride, count as an atom's unless the density has a maximum there."], "values": {"mean_charges_e": {"Ca": 1.35, "Cu": -0.59, "Si": -0.82}, "charges_of_unlike_sites_e": {"Cu1": -0.5, "Cu2": -0.51, "Cu3": -0.71, "Cu4": -0.6, "Cu5": -0.62, "Si1": -0.87, "Si2": -0.79, "Si3": -0.81}, "mean_basin_volumes_Å3": {"Ca": 13.4, "Cu": 19.4, "Si": 23.0}}, "structure": {"cell": {"a": 10.192, "b": 4.283, "c": 10.048, "beta": 92.29}, "sites": [["Ca", "2a", 0, 0, 0], ["Ca", "2a", 0.1965, 0, 0.2904], ["Ca", "2a", 0.4952, 0, 0.4916], ["Ca", "2a", 0.6947, 0, 0.7949], ["Cu", "2a", 0.199, 0, 0.5854], ["Cu", "2a", 0.4045, 0, 0.7919], ["Cu", "2a", 0.4739, 0, 0.1869], ["Cu", "2a", 0.7213, 0, 0.0877], ["Cu", "2a", 0.8981, 0, 0.2921], ["Si", "2a", 0.2954, 0, 1.0076], ["Si", "2a", 0.7944, 0, 0.5146], ["Si", "2a", 0.9769, 0, 0.6947]], "relaxed_in": "r²SCAN", "starting_structure": "a guess, made by putting other elements into a known structure and scaling its cell"}, "ground_state": {"method": "r²SCAN", "program": "our DFT code", "energy_above_hull_meV_per_atom": 24, "magnetic_order": "none"}, "run_times": {"this_property": ["Our DFT code, r²SCAN single point with Bader charges (12 atoms, 432 k-points): 36 s on 16 vCPUs (AMD EPYC)."]}}